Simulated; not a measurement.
{"series": "Local modes of an interstitial H paired with another defect, in bulk 2H-WS₂", "what_changes": "the partner, with the pair's charge", "about": "These values are gathered from the members' own records, and the series may have further members that aren't given here. A pair of members is compared in the methods that have both. The methods disagree on it if two put it in opposite orders, each by more than any stated margin, and it's otherwise too close to tell if one is within that margin. Signs are counted likewise. A percentage is null where the mean size is within the margin. Agreement between methods doesn't show that they're right.", "quantities": [{"quantity": "the harmonic wavenumber of the highest local vibrational mode of the defect's light atoms and their neighbours, in cm⁻¹", "methods_and_checks": ["Plane-wave PAW DFT in VASP, by finite displacements, in cells of 64 to 224 sites. Each method relaxes the defect itself, on one fixed lattice. A mode counts as local only outside the host's phonon bands, so a defect with none may still vibrate faster than one whose mode lies in a gap between them. Another method's value is for the mode that is highest in r²SCAN, though it may not be that method's own highest. It's r²SCAN's value times their ratio, which may be from a smaller cell or fewer k-points. A small v is a vacancy. For modes of H, r²SCAN passed a check against 43 measured lines, mostly stretches, in Si, Ge, III–V and II–VI compounds and oxides. Taking the anharmonic fundamental where one is given, it was 3.3% off on average and 12% at worst, and its changes between defects in one host were 15% off, with the right sign in all 61 that were over 3%. Ten of those stretches have only a harmonic value, which was 5% too high on average. With the same anharmonic shifts, HSE06 was about 4% off (mostly too high), PBEsol 6% (mostly too low) and RPBE 3%."], "members": [{"member": "v_S–H_i(+1)", "note": "In r²SCAN it lies 147% above the host's phonon bands. The light atom with the largest share is H (100%), which is nearest to W at 2.04 Å and W at 2.04 Å.", "r²SCAN": 1108.0, "HSE06": 1113.0, "PBEsol": 1070.0, "RPBE": 1084.0}, {"member": "v_S–H_i(-1)", "note": "In r²SCAN it lies 164% above the host's phonon bands. The light atom with the largest share is H (100%), which is nearest to W at 2.03 Å and W at 2.03 Å. Its spin is undecided.", "r²SCAN": 1188.0, "HSE06": 1198.0, "PBEsol": 1147.0, "RPBE": 1158.0}, {"member": "v_W–H_i(-1)", "note": "In r²SCAN it lies 472% above the host's phonon bands. The light atom with the largest share is H (97%), which is nearest to S at 1.35 Å. Its spin is undecided.", "r²SCAN": 2568.0, "HSE06": 2605.0, "PBEsol": 2404.0, "RPBE": 2495.0}, {"member": "v_W–H_i(-2)", "note": "In r²SCAN it lies 471% above the host's phonon bands. The light atom with the largest share is H (97%), which is nearest to S at 1.35 Å.", "r²SCAN": 2564.0, "HSE06": 2603.0, "PBEsol": 2396.0, "RPBE": 2488.0}, {"member": "v_W–H_i(0)", "note": "In r²SCAN it lies 473% above the host's phonon bands. The light atom with the largest share is H (97%), which is nearest to S at 1.35 Å.", "r²SCAN": 2574.0, "HSE06": 2612.0, "PBEsol": 2411.0, "RPBE": 2502.0}, {"member": "H_i–H_i(0)", "note": "In r²SCAN it lies 823% above the host's phonon bands. The light atom with the largest share is H (50%), which is nearest to H at 0.75 Å.", "r²SCAN": 4147.0, "HSE06": 4198.0, "PBEsol": 3816.0, "RPBE": 4066.0}, {"member": "C_S–H_i(-1)", "note": "In r²SCAN it lies 591% above the host's phonon bands. The light atom with the largest share is H (92%), which is nearest to C at 1.09 Å.", "r²SCAN": 3103.0, "HSE06": 3144.0, "PBEsol": 3006.0, "RPBE": 3086.0}, {"member": "N_S–H_i(0)", "note": "In r²SCAN it lies 671% above the host's phonon bands. The light atom with the largest share is H (93%), which is nearest to N at 1.02 Å.", "r²SCAN": 3465.0, "HSE06": 3525.0, "PBEsol": 3358.0, "RPBE": 3431.0}, {"member": "Cl_S–H_i(-1)", "note": "In r²SCAN it lies 201% above the host's phonon bands. The light atom with the largest share is H (99%), which is nearest to W at 1.80 Å and W at 1.81 Å.", "r²SCAN": 1351.0, "HSE06": 1315.0, "PBEsol": 1348.0, "RPBE": 1370.0}, {"member": "Cl_S–H_i(0)", "note": "In r²SCAN it lies 420% above the host's phonon bands. The light atom with the largest share is H (100%), which is nearest to W at 1.62 Å and Cl at 1.85 Å.", "r²SCAN": 2338.0, "HSE06": 2371.0, "PBEsol": 2218.0, "RPBE": 2267.0}, {"member": "Nb_W–H_i(0)", "note": "In r²SCAN it lies 260% above the host's phonon bands. The light atom with the largest share is H (100%), which is nearest to W at 1.83 Å and W at 1.83 Å.", "r²SCAN": 1618.0, "HSE06": 1636.0, "PBEsol": 1611.0, "RPBE": 1608.0}, {"member": "Mo_W–H_i(+1)", "note": "In r²SCAN it lies 254% above the host's phonon bands. The light atom with the largest share is H (100%), which is nearest to W at 1.85 Å and W at 1.85 Å.", "r²SCAN": 1590.0, "HSE06": 1604.0, "PBEsol": 1582.0, "RPBE": 1581.0}, {"member": "Mo_W–H_i(-1)", "note": "In r²SCAN it lies 280% above the host's phonon bands. The light atom with the largest share is H (98%), which is nearest to S at 1.45 Å.", "r²SCAN": 1708.0, "HSE06": 1882.0, "PBEsol": 1376.0, "RPBE": 1551.0}, {"member": "Mo_W–H_i(0)", "note": "In r²SCAN it lies 351% above the host's phonon bands. The light atom with the largest share is H (98%), which is nearest to S at 1.40 Å.", "r²SCAN": 2026.0, "HSE06": 2176.0, "PBEsol": 1715.0, "RPBE": 1900.0}, {"member": "Ta_W–H_i(0)", "note": "In r²SCAN it lies 263% above the host's phonon bands. The light atom with the largest share is H (100%), which is nearest to W at 1.83 Å and W at 1.83 Å.", "r²SCAN": 1628.0, "HSE06": 1641.0, "PBEsol": 1617.0, "RPBE": 1618.0}], "agreement": {"margin": 10.0, "all methods": {"on_each_member's_sign": {"agree": 15, "disagree": 0}, "on_each_pair's_order": {"agree": 98, "disagree": 3, "too_close_to_tell": 4}}, "HSE06 against r²SCAN": {"on_each_member's_sign": {"agree": 15, "disagree": 0}, "on_each_pair's_order": {"agree": 101, "disagree": 0, "too_close_to_tell": 4}, "mean_difference": 43.1, "mean_absolute_difference_as_percent_of_the_mean_size": 2.2, "mean_absolute_difference_in_changes_between_members_as_percent_of_their_mean_size": 5.4}, "PBEsol against r²SCAN": {"on_each_member's_sign": {"agree": 15, "disagree": 0}, "on_each_pair's_order": {"agree": 98, "disagree": 3, "too_close_to_tell": 4}, "mean_difference": -127.0, "mean_absolute_difference_as_percent_of_the_mean_size": 5.8, "mean_absolute_difference_in_changes_between_members_as_percent_of_their_mean_size": 13.3}, "RPBE against r²SCAN": {"on_each_member's_sign": {"agree": 15, "disagree": 0}, "on_each_pair's_order": {"agree": 98, "disagree": 3, "too_close_to_tell": 4}, "mean_difference": -51.4, "mean_absolute_difference_as_percent_of_the_mean_size": 2.5, "mean_absolute_difference_in_changes_between_members_as_percent_of_their_mean_size": 5.4}}}]}